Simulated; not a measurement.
{"material": "amorphous Si₇₆Y₂₄ oxide", "family": "silicate, aluminate and oxynitride glasses", "design": {"Al": 0, "Mg": 0, "Sr": 0, "La": 0, "Y": 24, "Sc": 0, "Ta": 0, "Ti": 0, "nitrogen": 0}, "nominal_atomic_percent": {"Si": 26.39, "Y": 8.33, "O": 65.28}, "method": "One small cell of this glass, which a learned potential quenched from the melt. r²SCAN in the DFT code relaxed the atoms without spin, in a cell whose volume the potential had set, and HSE06 was run on the result. A gap lies between a cell's highest filled and lowest empty levels at Γ, so tail and defect states count. The formation energy is from the elements' crystals and O₂ and N₂ molecules, with no correction. The quench is many orders of magnitude faster than any real melt's, and the glass has no hydrogen or pores, so a deposited film may be denser or lighter. This composition may crystallise or unmix when it is really melted.", "check_against_measurements": "None of these values has been checked against measurements.", "atoms_in_the_cell": {"O": 54, "Si": 21, "Y": 8}, "shows_crystalline_order": false, "formation_energy_ev_per_atom": -3.129, "r2scan_gap_ev": 4.741, "hse06_gap_ev": 5.808, "relaxation": {"converged": true, "steps": 8, "energy_change_ev": -0.087, "largest_force_left_ev_per_angstrom": 0.042}, "structure_from_the_learned_potential": {"cubic_cell_side_angstrom": 10.678, "positions_angstrom": {"O": [[1.053, 6.821, 10.274], [7.404, 1.574, 7.361], [2.041, 2.919, 2.76], [3.078, 3.887, 7.312], [9.999, 5.877, 5.895], [0.107, 3.554, 4.754], [8.879, 7.914, 6.807], [6.038, 10.506, 9.936], [8.743, 3.164, 8.934], [6.992, 9.705, 6.673], [7.33, 8.416, 8.973], [3.845, 4.668, 1.641], [4.047, 7.459, 3.892], [8.374, 4.851, 4.194], [5.998, 1.031, 5.218], [10.329, 4.521, 10.592], [6.558, 7.179, 2.97], [5.083, 2.826, 0.149], [1.513, 7.572, 4.478], [0.331, 9.943, 0.124], [10.015, 6.97, 3.121], [1.607, 5.522, 2.696], [6.441, 3.123, 3.57], [3.398, 4.374, 4.337], [2.911, 9.868, 3.891], [6.378, 7.061, 6.887], [2.992, 4.047, 9.946], [9.917, 0.356, 2.739], [1.334, 8.074, 1.952], [9.864, 6.105, 8.537], [1.99, 1.093, 6.427], [8.701, 10.636, 9.699], [0.267, 0.517, 8.411], [4.586, 1.237, 3.029], [10.397, 1.888, 10.531], [9.161, 6.876, 0.309], [2.689, 1.627, 8.881], [5.26, 9.478, 2.881], [3.308, 7.31, 8.576], [3.358, 10.354, 1.229], [2.408, 9.731, 8.325], [8.876, 3.047, 2.442], [7.248, 0.714, 2.932], [8.753, 3.584, 6.429], [6.465, 4.081, 7.733], [8.548, 9.117, 3.581], [8.585, 0.548, 5.184], [4.623, 7.556, 1.208], [0.773, 3.365, 8.554], [5.24, 5.444, 10.095], [7.644, 8.94, 0.771], [0.877, 7.721, 7.27], [3.177, 8.479, 6.182], [7.191, 4.933, 1.731]], "Si": [[7.253, 0.543, 6.147], [2.425, 8.222, 7.594], [2.912, 8.378, 4.602], [2.796, 4.384, 2.853], [1.812, 0.533, 7.897], [10.153, 6.907, 7.183], [2.408, 3.3, 8.645], [7.403, 9.691, 10.049], [10.187, 3.267, 9.594], [6.067, 1.56, 3.672], [0.956, 6.95, 3.067], [4.39, 4.263, 0.169], [7.75, 3.15, 7.629], [8.581, 0.048, 3.612], [7.678, 3.982, 2.89], [9.541, 4.379, 5.304], [5.122, 7.861, 2.731], [3.95, 10.427, 2.748], [10.263, 0.319, 9.874], [7.321, 8.264, 7.356], [10.309, 6.129, 10.143]], "Y": [[4.956, 5.595, 7.87], [0.05, 2.284, 2.2], [4.38, 0.945, 10.415], [6.874, 6.683, 0.646], [2.623, 8.112, 0.194], [9.781, 8.733, 1.577], [2.157, 2.979, 5.345], [8.241, 7.164, 4.389]]}}, "structure_relaxed_by_dft": {"cubic_cell_side_angstrom": 10.678, "positions_angstrom": {"O": [[1.103, 6.788, 10.246], [7.402, 1.544, 7.419], [2.022, 2.934, 2.758], [3.066, 3.848, 7.265], [9.982, 5.856, 5.914], [0.092, 3.548, 4.759], [8.869, 7.905, 6.787], [6.042, 10.488, 9.896], [8.76, 3.179, 8.93], [6.977, 9.692, 6.682], [7.362, 8.402, 8.989], [3.808, 4.701, 1.62], [4.058, 7.487, 3.878], [8.36, 4.86, 4.197], [6.003, 1.06, 5.257], [10.354, 4.517, 10.589], [6.567, 7.196, 2.953], [5.128, 2.842, 0.235], [1.524, 7.568, 4.455], [0.331, 9.938, 0.128], [10.012, 6.988, 3.133], [1.567, 5.517, 2.685], [6.426, 3.132, 3.583], [3.374, 4.414, 4.325], [2.901, 9.877, 3.837], [6.378, 7.049, 6.917], [3.061, 4.028, 9.882], [9.909, 0.35, 2.771], [1.322, 8.073, 1.943], [9.846, 6.128, 8.564], [1.996, 1.053, 6.42], [8.704, 10.642, 9.687], [0.273, 0.499, 8.401], [4.58, 1.256, 3.068], [10.415, 1.882, 10.521], [9.199, 6.877, 0.345], [2.705, 1.602, 8.875], [5.276, 9.502, 2.863], [3.326, 7.268, 8.485], [3.389, 10.407, 1.209], [2.388, 9.697, 8.342], [8.854, 3.036, 2.457], [7.248, 0.726, 2.968], [8.696, 3.567, 6.41], [6.443, 4.035, 7.778], [8.518, 9.122, 3.601], [8.574, 0.547, 5.211], [4.619, 7.576, 1.206], [0.791, 3.352, 8.546], [5.26, 5.443, 10.097], [7.658, 8.958, 0.779], [0.873, 7.699, 7.262], [3.157, 8.538, 6.151], [7.172, 4.926, 1.737]], "Si": [[7.252, 0.54, 6.174], [2.424, 8.21, 7.556], [2.906, 8.4, 4.566], [2.771, 4.401, 2.842], [1.817, 0.513, 7.886], [10.14, 6.898, 7.188], [2.421, 3.274, 8.618], [7.415, 9.695, 10.053], [10.207, 3.263, 9.587], [6.067, 1.563, 3.7], [0.95, 6.952, 3.059], [4.405, 4.265, 0.179], [7.743, 3.129, 7.645], [8.572, 0.051, 3.645], [7.658, 3.976, 2.898], [9.516, 4.366, 5.307], [5.134, 7.891, 2.718], [3.972, 10.447, 2.732], [10.272, 0.308, 9.863], [7.323, 8.258, 7.374], [10.338, 6.132, 10.162]], "Y": [[4.944, 5.565, 7.874], [0.024, 2.285, 2.196], [4.428, 0.982, 10.393], [6.884, 6.68, 0.659], [2.598, 8.153, 0.201], [9.768, 8.766, 1.615], [2.154, 2.969, 5.31], [8.24, 7.17, 4.406]]}}, "run_times": ["a learned potential's quench at 7 K/ps in LAMMPS, 4 melts to a run, 4 runs (398 to 403 atoms): 3,924 to 4,207 s each on 4 vCPUs (AMD EPYC).", "a learned potential's quench of 6 small cells in LAMMPS (78 atoms): 181 s on 4 vCPUs (Intel Xeon).", "r²SCAN relaxation, 6 runs (78 to 83 atoms): 26 to 150 s each on 16 vCPUs (AMD EPYC, Intel Xeon).", "r²SCAN single point, 6 runs (78 to 83 atoms): 6 to 22 s each on 16 vCPUs (Intel Xeon).", "HSE06 single point, 6 runs (78 to 83 atoms): 20 to 28 s each on 16 vCPUs (Intel Xeon)."]}